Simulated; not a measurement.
{"formula": "Ba3V2S7", "space_group": "P6_3", "property": "Bader charges", "method": {"name": "r²SCAN+rVV10, with Bader's analysis of the density", "program": "our DFT code", "known_error": "In our tests on over 100 crystals, our DFT code's and VASP's mean charges of an element differed by 0.01 e in the median, and by about 0.3 e at most, in perchlorates, where our DFT code's match a calculation with all the electrons."}, "notes": ["Sites are numbered by element in the order of the structure's list, and are given only where an element's atoms differ by 0.05 e or more.", "A Bader charge is not an oxidation state: in a salt it's usually smaller, and in an alloy it also counts how the atoms share the space.", "Our own script averages the atoms' charges, and gives any maximum of the density on a bond between two like atoms of a non-metal or metalloid to those atoms.", "The remaining notes are on the crystal's structure and ground state.", "r²SCAN+rVV10 can choose the wrong magnetic order, or give one to a crystal that really has none."], "caution": "The crystal's structure or ground state is in some doubt; see the notes after the results.", "structure": {"cell": {"a": 11.106, "c": 5.941}, "sites": [["Ba", "6c", 0.1264, 0.3655, 0], ["V", "2a", 0, 0, 0.239], ["V", "2b", "1/3", "2/3", 0.5666], ["S", "2b", "1/3", "2/3", 0.209], ["S", "6c", 0.0685, 0.2021, 0.4884], ["S", "6c", 0.1262, 0.5967, 0.6871]], "relaxed_in": "r²SCAN+rVV10", "starting_structure": "a guess, made by putting other elements into another crystal's structure, and relaxing or resizing it with learned potentials"}, "values": {"mean_charges_e": {"Ba": 1.51, "V": 1.57, "S": -1.1}, "charges_of_unlike_sites_e": {"V1": 1.51, "V2": 1.63, "S1": -1.0, "S2": -1.23, "S3": -0.99}, "mean_basin_volumes_Å3": {"Ba": 26.8, "V": 9.7, "S": 31.1}}, "ground_state": {"method": "r²SCAN+rVV10", "program": "our DFT code", "energy_above_hull_meV_per_atom": 0, "magnetic_order": "ferromagnetic", "kind_of_order_is_decided_in_this_method": false}, "notes_on_the_results": {"notes": ["The remaining notes are on the crystal's structure and ground state.", "The magnetic order is undecided, since the lowest states are too close to rank with confidence.", "A distortion to a lower symmetry shifts atoms by up to 0.02 Å, which is averaged out in the structure that is given.", "Calculated moments can open a gap as narrow as this crystal's in one that is really a metal, as r²SCAN's do in TaSe₂, though a real gap may also be wider."]}, "run_times": {"this_property": ["Our DFT code, r²SCAN+rVV10 single point with Bader charges (24 atoms, 64 k-points, spin-polarised): 2.2 min on 16 vCPUs (AMD EPYC)."]}}